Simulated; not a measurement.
{"series": "Pairs of Ge on a site of Al with a defect on a site of Al in α-Al2O3, at the charge +2", "what_changes": "the partner", "about": "These values are gathered from the members' own records, and the series may have further members that aren't given here. A pair of members is compared in the methods that have both. The methods disagree on it if two put it in opposite orders, each by more than any stated margin, and it's otherwise too close to tell if one is within that margin. Signs are counted likewise. A percentage is null where the mean size is within the margin. Agreement between methods doesn't show that they're right.", "quantities": [{"quantity": "the relaxation volume with the Fermi level tied to the conduction band's edge, in Å³", "methods_and_checks": ["Plane-wave PAW DFT, from supercells' stresses, with each method on its own lattice. Against measurements, and as a share of their mean size, HSE06 missed the volumes of 12 dopants in Si, Ge, GaAs and diamond by 20% on average, the pressure shifts of 16 levels in Si, Ge, GaAs and InP by 19%, and the traceless dipoles of 6 defects in Si and diamond by 26%, with every clear sign right. Most of those levels' shifts are largely the band's own. No other host was checked, and so no oxide or nitride."], "members": [{"member": "C on a site of Al", "HSE06": 19.7, "DD-r²SCAN": 18.8, "r²SCAN": 19.3}, {"member": "Ca on a site of Al", "HSE06": 31.5, "DD-r²SCAN": 30.9, "r²SCAN": 31.0}, {"member": "Ge on a site of Al", "note": "In the search this pair lay above its separated parts at every Fermi level, so it isn't bound, and would last only while they can't move.", "HSE06": 20.5, "DD-r²SCAN": 19.5, "r²SCAN": 20.3}, {"member": "La on a site of Al", "HSE06": 36.7, "DD-r²SCAN": 36.4, "r²SCAN": 36.0}, {"member": "Si on a site of Al", "note": "In the search this pair lay above its separated parts at every Fermi level, so it isn't bound, and would last only while they can't move.", "HSE06": 16.3, "DD-r²SCAN": 15.6, "r²SCAN": 16.1}], "agreement": {"margin": 0.7, "all methods": {"on_each_member's_sign": {"agree": 5, "disagree": 0}, "on_each_pair's_order": {"agree": 9, "disagree": 0, "too_close_to_tell": 1}}, "DD-r²SCAN against HSE06": {"on_each_member's_sign": {"agree": 5, "disagree": 0}, "on_each_pair's_order": {"agree": 9, "disagree": 0, "too_close_to_tell": 1}, "mean_difference": -0.7, "mean_absolute_difference_as_percent_of_the_mean_size": 2.8, "mean_absolute_difference_in_changes_between_members_as_percent_of_their_mean_size": 3.2}, "r²SCAN against HSE06": {"on_each_member's_sign": {"agree": 5, "disagree": 0}, "on_each_pair's_order": {"agree": 10, "disagree": 0}, "mean_difference": -0.4, "mean_absolute_difference_as_percent_of_the_mean_size": 1.6, "mean_absolute_difference_in_changes_between_members_as_percent_of_their_mean_size": 2.5}}}]}